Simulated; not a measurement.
{"series": "Adsorption of NHx on Ge(110), with one H on each top Ge atom", "what_changes": "the number of H", "about": "These values are gathered from the members' own records, and the series may have further members that aren't given here. A pair of members is compared in the methods that have both. The methods disagree on it if two put it in opposite orders, each by more than any stated margin, and it's otherwise too close to tell if one is within that margin. Signs are counted likewise. A percentage is null where the mean size is within the margin. Agreement between methods doesn't show that they're right.", "quantities": [{"quantity": "adsorption energy, in eV", "methods_and_checks": ["Plane-wave PAW DFT, with one adsorbate in a periodic slab's cell. A learned potential proposed the poses, r²SCAN+rVV10 relaxed the best, and the other functionals took its lowest structure, which they relaxed again on metals and left as it was elsewhere, so another form may be lower in them. Each value is for the lowest structure found in which the adsorbate stays whole, counted from the clean slab and the free adsorbate, and is negative for binding. A member that reacted in every start, or in effect in its lowest structure, is missing. Reactions weren't searched for and no barrier was calculated, so a member with no remark on a lower product may be only metastable too. Members can also differ in their cell, as each one's coverage shows, and unlike surfaces in their slab's thickness and in how fully they're ended."], "members": [{"member": "N", "note": "0.7 per nm²; N bonded to the surface's Ge at 1.85 Å, with 1 Ge–Ge bond of the slab opened, reaching below the outermost atoms; the search also met a lower product of a reaction, at -4.78 eV in r²SCAN+rVV10; its class is unchecked against measurements", "r²SCAN+rVV10": -2.87, "rev-vdW-DF2": -3.22, "RPBE-D3": -2.87, "HSE06-D3": -2.83, "ωB97M-V": -2.89}, {"member": "NH2", "note": "0.7 per nm²; N bonded to the surface's Ge at 1.86 Å, with 1 Ge–Ge bond of the slab opened; the search also met a lower product of a reaction, at -1.82 eV in r²SCAN+rVV10; its class is unchecked against measurements", "r²SCAN+rVV10": -0.99, "rev-vdW-DF2": -1.21, "RPBE-D3": -1.07, "HSE06-D3": -0.98, "ωB97M-V": -1.01}, {"member": "NH3", "note": "0.7 per nm²; no bond to the surface; its class is unchecked against measurements", "r²SCAN+rVV10": -0.16, "rev-vdW-DF2": -0.15, "RPBE-D3": -0.16, "HSE06-D3": -0.17, "ωB97M-V": -0.18}], "agreement": {"margin": 0.05, "all methods": {"on_each_member's_sign": {"agree": 3, "disagree": 0}, "on_each_pair's_order": {"agree": 3, "disagree": 0}}, "rev-vdW-DF2 against r²SCAN+rVV10": {"on_each_member's_sign": {"agree": 3, "disagree": 0}, "on_each_pair's_order": {"agree": 3, "disagree": 0}, "mean_difference": -0.187, "mean_absolute_difference_as_percent_of_the_mean_size": 14.4, "mean_absolute_difference_in_changes_between_members_as_percent_of_their_mean_size": 13.3}, "RPBE-D3 against r²SCAN+rVV10": {"on_each_member's_sign": {"agree": 3, "disagree": 0}, "on_each_pair's_order": {"agree": 3, "disagree": 0}, "mean_difference": -0.0267, "mean_absolute_difference_as_percent_of_the_mean_size": 2.0, "mean_absolute_difference_in_changes_between_members_as_percent_of_their_mean_size": 3.0}, "HSE06-D3 against r²SCAN+rVV10": {"on_each_member's_sign": {"agree": 3, "disagree": 0}, "on_each_pair's_order": {"agree": 3, "disagree": 0}, "mean_difference": 0.0133, "mean_absolute_difference_as_percent_of_the_mean_size": 1.5, "mean_absolute_difference_in_changes_between_members_as_percent_of_their_mean_size": 1.8}, "ωB97M-V against r²SCAN+rVV10": {"on_each_member's_sign": {"agree": 3, "disagree": 0}, "on_each_pair's_order": {"agree": 3, "disagree": 0}, "mean_difference": -0.02, "mean_absolute_difference_as_percent_of_the_mean_size": 1.5, "mean_absolute_difference_in_changes_between_members_as_percent_of_their_mean_size": 0.0}}}]}